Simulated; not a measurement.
{"property": "energy of slip along a plane", "host": "InP", "host_structure": "zinc-blende", "slip": "slip by 1/2[1 -1 0] on (1 1 1), in the shuffle set", "condition": "2×10²⁰ free holes per cm³", "series": ["The slip by 1/2[1 -1 0] on (1 1 1), in the shuffle set in zinc-blende InP, by free carriers"], "definition": "It's the generalised stacking-fault energy: the excess over the perfect crystal, for each unit of area, as the crystal above a plane slips on that below. Its highest value is the unstable fault energy, and isn't a dislocation's Peierls barrier. On the straight path the atoms and the cell relax only along the normal. Its second half mirrors its first. On the free path they also relax sideways, at right angles to the vector. No atom relaxes along the vector, and the plane keeps its smallest cell, so a lower route may exist. The carriers have a uniform background of opposite charge in place of dopants, in the neutral crystal's lattice. The smearing weakens their binding, and a deep level can draw only on the carriers of this short cell.", "method": "r²SCAN, with plane waves and PAW, in a leaning periodic cell of 12 atoms with no vacuum, and one slip plane in its 20 Å. The learned potential PET-MAD mapped 165 shifts, up to 1.5 Å to either side of the straight path, in the unstrained neutral crystal. Its lowest route gave the free path's starts. The plane waves faded out smoothly about a cutoff of 360 eV, with Gaussian smearing of 0.1 eV, and energies are taken to zero width. It was relaxed on 9×9×1 (generalised) k-points, and its energy is on 20×20×2 (generalised). The DFT code's search for lower electronic states ran on each final structure, and included magnetic ones. HSE06, PBEsol and LDA repeated the highest points as single points on r²SCAN's structures, at 300, 300 and 300 eV. The structures were scaled by 0.995 for PBEsol and 0.987 for LDA, which brings the pure host to that functional's own volume. HSE06 took the coarser mesh, and its energies add r²SCAN's change from that to the finer one. There is no spin–orbit coupling, and no vibration or temperature. Neighbours are listed out to 3.12 Å, or to 1.22 times the nearest one's distance if that is more.", "known_errors": "The energy of slip hasn't been checked against measurements. Cells half as long again moved six curves' tops by 0.3% on average. A search on a wider grid, with about four times the points, found no lower unbroken path for any of 20 curves drawn at random. The effect of strain or of carriers hasn't been checked against measurements.", "geometry_r2SCAN": {"vector_in_the_printed_cells_ang": [2.088, -3.617, 0.0], "its_length_ang": 4.177, "gap_between_the_atomic_planes_ang": 2.558}, "straight_path": {"highest_energy_mJ_per_m2": {"r2SCAN": 1012, "HSE06": 1057, "PBEsol": 897, "LDA": 931}, "agreement": "The methods agree on the sign. They span 160, or 16% of their mean size.", "its_share_of_the_vector": 0.5, "steepest_slope_r2SCAN_GPa": 8.15, "curve_r2SCAN": {"share_of_the_vector": [0.062, 0.125, 0.188, 0.25, 0.312, 0.375, 0.438, 0.5], "energy_mJ_per_m2": [22.4, 90.2, 204, 363, 559, 769, 942, 1012], "restoring_stress_GPa": [1.72, 3.47, 5.24, 6.89, 8.01, 7.74, 5.02, 0.0], "expansion_along_the_normal_ang": [0.0, -0.01, -0.02, -0.04, -0.04, -0.04, -0.03, -0.02], "shortest_distance_across_the_plane_ang": ["In–P 2.56", "In–P 2.57", "In–P 2.60", "In–P 2.65", "In–P 2.71", "In–P 2.81", "In–P 2.95", "In–P 3.12"]}, "at_the_highest_point_r2SCAN": {"on_the_coarser_mesh_mJ_per_m2": 1012, "nearest_inequivalent_atoms": [{"element": "In", "height_ang": -4.65, "neighbours_ang": "3 P at 2.558, 1 P at 2.571", "bader_charge_e": 0.96}, {"element": "P", "height_ang": -2.08, "neighbours_ang": "1 In at 2.571, 3 In at 2.581", "bader_charge_e": -0.9}, {"element": "In", "height_ang": -1.16, "neighbours_ang": "3 P at 2.581, 2 P at 3.120", "bader_charge_e": 1.02}, {"element": "P", "height_ang": 1.16, "neighbours_ang": "3 In at 2.609, 2 In at 3.120", "bader_charge_e": -1.03}, {"element": "In", "height_ang": 2.16, "neighbours_ang": "1 P at 2.558, 3 P at 2.609", "bader_charge_e": 0.94}, {"element": "P", "height_ang": 4.71, "neighbours_ang": "4 In at 2.557", "bader_charge_e": -0.95}], "cell_ang": [[4.177, 0.0, 0.0], [2.088, 3.617, 0.0], [-1.044, 1.809, 20.446]], "atoms_ang": ["P 2.088 3.617 1.292", "In 2.088 1.206 2.142", "P 2.088 1.206 4.703", "In 4.177 2.411 5.555", "P 4.177 2.411 8.126", "In 2.088 3.617 9.045", "P 3.133 1.809 11.363", "In 1.044 3.014 12.359", "P 1.044 3.014 14.917", "In 3.133 4.220 15.767", "P 3.133 4.220 18.326", "In 3.133 1.809 19.179"]}}, "free_path": {"highest_energy_mJ_per_m2": {"r2SCAN": 901, "HSE06": 953, "PBEsol": 791, "LDA": 821}, "agreement": "The methods agree on the sign. They span 162, or 19% of their mean size.", "its_share_of_the_vector": 0.5, "curve_r2SCAN": {"share_of_the_vector": [0.062, 0.125, 0.188, 0.25, 0.312, 0.375, 0.438, 0.5, 0.562, 0.625, 0.688, 0.75, 0.812, 0.875, 0.938], "energy_mJ_per_m2": [22.4, 89.5, 200, 350, 528, 709, 848, 901, 848, 709, 528, 350, 200, 89.5, 22.4], "restoring_stress_GPa": [1.72, 3.42, 5.03, 6.38, 7.06, 6.41, 3.89, 0.0, -3.9, -6.4, -7.06, -6.38, -5.03, -3.42, -1.72], "expansion_along_the_normal_ang": [0.0, -0.01, -0.03, -0.05, -0.08, -0.1, -0.12, -0.13, -0.12, -0.1, -0.08, -0.05, -0.03, -0.01, 0.0], "move_to_the_side_ang": [-0.02, -0.05, -0.11, -0.18, -0.28, -0.42, -0.54, -0.59, -0.55, -0.42, -0.28, -0.18, -0.11, -0.05, -0.02], "shortest_distance_across_the_plane_ang": ["In–P 2.56", "In–P 2.58", "In–P 2.60", "In–P 2.64", "In–P 2.70", "In–P 2.79", "In–P 2.92", "In–P 3.08", "In–P 2.92", "In–P 2.79", "In–P 2.70", "In–P 2.64", "In–P 2.60", "In–P 2.58", "In–P 2.56"]}, "at_the_highest_point_r2SCAN": {"on_the_coarser_mesh_mJ_per_m2": 902, "nearest_inequivalent_atoms": [{"element": "In", "height_ang": -4.58, "neighbours_ang": "2 P at 2.556, 2 P at 2.563", "bader_charge_e": 0.96}, {"element": "P", "height_ang": -2.02, "neighbours_ang": "1 In at 2.539, 1 In at 2.565, 2 In at 2.596", "bader_charge_e": -0.91}, {"element": "In", "height_ang": -1.11, "neighbours_ang": "1 P at 2.539, 2 P at 2.596, 2 P at 3.079", "bader_charge_e": 1.03}, {"element": "P", "height_ang": 1.11, "neighbours_ang": "1 In at 2.564, 2 In at 2.639, 2 In at 3.079", "bader_charge_e": -1.04}, {"element": "In", "height_ang": 2.12, "neighbours_ang": "1 P at 2.556, 1 P at 2.564, 2 P at 2.639", "bader_charge_e": 0.95}, {"element": "P", "height_ang": 4.67, "neighbours_ang": "4 In at 2.557", "bader_charge_e": -0.96}], "cell_ang": [[4.177, 0.0, 0.0], [2.088, 3.617, 0.0], [-1.556, 1.513, 20.333]], "atoms_ang": ["P 2.116 3.633 1.347", "In 2.116 1.222 2.199", "P 2.133 1.231 4.757", "In 4.225 2.439 5.612", "P 4.090 2.361 8.173", "In 1.966 3.547 9.081", "P 2.612 1.508 11.297", "In 0.477 2.687 12.306", "P 0.565 2.738 14.859", "In 2.653 3.943 15.710", "P 2.652 3.943 18.269", "In 2.652 1.531 19.122"]}}, "perfect_crystal_r2SCAN": {"space_group": "F-43m (216)", "unstrained_cell_to_which_the_indices_refer": {"a_ang": 5.907, "b_ang": 5.907, "c_ang": 5.907, "alpha": 90.0, "beta": 90.0, "gamma": 90.0}, "bulk_modulus_at_fixed_shape_and_sites_GPa": 68, "unstrained_gap_eV": 1.03, "atoms": [{"element": "P", "neighbours_ang": "4 In at 2.558", "bader_charge_e": -0.97}, {"element": "In", "neighbours_ang": "4 P at 2.558", "bader_charge_e": 0.98}]}, "run_times": ["r²SCAN relaxation of the perfect crystal, in the DFT code (2 atoms): 7 s on 8 vCPUs (AMD EPYC).", "a search of paths of slip on the learned potential PET-MAD (8 atoms): 21 s on 16 vCPUs (AMD EPYC).", "r²SCAN single points of the perfect crystal, in the DFT code (12 atoms): 51 s on 8 vCPUs (Intel Xeon).", "r²SCAN relaxations and single points along a slip, in the DFT code, 3 runs (12 atoms): 184 to 3,287 s each on 16 vCPUs (AMD EPYC, Intel Xeon).", "HSE06 single points on r²SCAN's structures, in the DFT code (12 atoms): 223 s on 16 vCPUs (Intel Xeon).", "PBEsol search for the perfect crystal's volume, in the DFT code (2 atoms): 4 s on 8 vCPUs (AMD EPYC).", "PBEsol single points on r²SCAN's structures, in the DFT code (12 atoms): 83 s on 16 vCPUs (Intel Xeon).", "LDA search for the perfect crystal's volume, in the DFT code (2 atoms): 4 s on 8 vCPUs (AMD EPYC).", "LDA single points on r²SCAN's structures, in the DFT code (12 atoms): 88 s on 16 vCPUs (Intel Xeon 6975P-C)."]}